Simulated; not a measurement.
{"series": "Adsorption of the compounds MH4 on Si₀.₅Ge₀.₅(100)-(2×1), with one Cl on each dimer atom", "what_changes": "the central atom M", "about": "These values are gathered from the members' own records, and the series may have further members that aren't given here. A pair of members is compared in the methods that have both. The methods disagree on it if two put it in opposite orders, each by more than any stated margin, and it's otherwise too close to tell if one is within that margin. Signs are counted likewise. A percentage is null where the mean size is within the margin. Agreement between methods doesn't show that they're right.", "quantities": [{"quantity": "adsorption energy, in eV", "methods_and_checks": ["Plane-wave PAW DFT, with one adsorbate in a periodic slab's cell. A learned potential proposed the poses, r²SCAN+rVV10 relaxed the best, and the other functionals took its lowest structure, which they relaxed again on metals and left as it was elsewhere, so another form may be lower in them. Each value is for the lowest structure found in which the adsorbate stays whole, counted from the clean slab and the free adsorbate, and is negative for binding. A member that reacted in every start, or in effect in its lowest structure, is missing. Reactions weren't searched for and no barrier was calculated, so a member with no remark on a lower product may be only metastable too. Members can also differ in their cell, as each one's coverage shows, and unlike surfaces in their slab's thickness and in how fully they're ended."], "members": [{"member": "CH4", "note": "0.8 per nm²; no bond to the surface; its class is unchecked against measurements", "r²SCAN+rVV10": -0.11, "rev-vdW-DF2": -0.1, "RPBE-D3": -0.11, "HSE06-D3": -0.12, "ωB97M-V": -0.12}, {"member": "SiH4", "note": "0.8 per nm²; no bond to the surface; its class is unchecked against measurements", "r²SCAN+rVV10": -0.14, "rev-vdW-DF2": -0.13, "RPBE-D3": -0.13, "HSE06-D3": -0.18, "ωB97M-V": -0.16}, {"member": "GeH4", "note": "0.8 per nm²; no bond to the surface; its class is unchecked against measurements", "r²SCAN+rVV10": -0.14, "rev-vdW-DF2": -0.13, "RPBE-D3": -0.14, "HSE06-D3": -0.18, "ωB97M-V": -0.16}], "agreement": {"margin": 0.05, "all methods": {"on_each_member's_sign": {"agree": 3, "disagree": 0}, "on_each_pair's_order": {"agree": 0, "disagree": 0, "too_close_to_tell": 3}}, "rev-vdW-DF2 against r²SCAN+rVV10": {"on_each_member's_sign": {"agree": 3, "disagree": 0}, "on_each_pair's_order": {"agree": 0, "disagree": 0, "too_close_to_tell": 3}, "mean_difference": 0.01, "mean_absolute_difference_as_percent_of_the_mean_size": 7.7, "mean_absolute_difference_in_changes_between_members_as_percent_of_their_mean_size": null}, "RPBE-D3 against r²SCAN+rVV10": {"on_each_member's_sign": {"agree": 3, "disagree": 0}, "on_each_pair's_order": {"agree": 0, "disagree": 0, "too_close_to_tell": 3}, "mean_difference": 0.00333, "mean_absolute_difference_as_percent_of_the_mean_size": 2.6, "mean_absolute_difference_in_changes_between_members_as_percent_of_their_mean_size": null}, "HSE06-D3 against r²SCAN+rVV10": {"on_each_member's_sign": {"agree": 3, "disagree": 0}, "on_each_pair's_order": {"agree": 0, "disagree": 0, "too_close_to_tell": 3}, "mean_difference": -0.03, "mean_absolute_difference_as_percent_of_the_mean_size": 23.1, "mean_absolute_difference_in_changes_between_members_as_percent_of_their_mean_size": null}, "ωB97M-V against r²SCAN+rVV10": {"on_each_member's_sign": {"agree": 3, "disagree": 0}, "on_each_pair's_order": {"agree": 0, "disagree": 0, "too_close_to_tell": 3}, "mean_difference": -0.0167, "mean_absolute_difference_as_percent_of_the_mean_size": 12.8, "mean_absolute_difference_in_changes_between_members_as_percent_of_their_mean_size": null}}}]}